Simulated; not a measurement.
{"property": "energy of a planar fault in a random alloy", "host": "Al", "host_structure": "fcc", "alloy": "Al(1−x)Cu(x) at x = 0.083", "fault": "midpoint of the slip by 1/6[1 1 -2] on (1 1 1)", "series": ["The midpoint of the slip by 1/6[1 1 -2] on (1 1 1) in fcc Al(1−x)Cu(x)", "The midpoint of the slip by 1/6[1 1 -2] on (1 1 1) in fcc Al with a guest on a twelfth of the sites of Al"], "definition": "The energy is the excess over the same cell before it slips, for each unit of area. The midpoint lies at or near the top of the slip's barrier. It's the mean over six planes, each slipped in turn, with no atoms changing places, and so with no segregation. The alloy is taken as random, in the host's structure, and needn't be stable so.", "method": "r²SCAN, with plane waves and PAW, in a leaning periodic cell of 72 atoms with no vacuum, and one fault in its 14 Å. The cell is a special quasirandom one of our own making, with as many guests in each plane, annealed so that their pairs, and the changes in those on slipping, are near a random alloy's. Its volume and atoms were relaxed. After each slip the atoms and the cell's height relaxed again, with each atomic plane's centre held sideways. The plane waves faded out smoothly about a cutoff of 450 eV, with Gaussian smearing of 0.2 eV, and energies are taken to zero width. It was relaxed on 4×4×3 k-points, and its energy is on 9×9×6. The DFT code's search for lower electronic states ran on each final structure, on the coarser mesh, and included magnetic ones. PBEsol and RPBE repeated every slip as single points on r²SCAN's structures, at 360 and 360 eV. The structures were scaled by 1.005 for PBEsol and 1.018 for RPBE, which brings the pure host to that functional's own volume. There is no spin–orbit coupling, and no vibration or temperature. r²SCAN took 3 such cells, from different seeds, and the energy is their mean. The other methods took the first alone, and add r²SCAN's change from that to the mean. The details below are the first's.", "known_errors": "The energy of slip hasn't been checked against measurements. Denser k-meshes moved three metallic alloys' energies by about 2 mJ/m² or less, which is up to a third of a small one. Six pure metals in this short cell were within 3 mJ/m² of their own records, which is 16% for Ag. Dilute cells from different seeds can be alike, and then understate the error. ", "fault_energy_mJ_per_m2": {"r2SCAN": 200, "PBEsol": 163, "RPBE": 151}, "agreement": "The methods agree on the sign. They span 49, or 29% of their mean size.", "by_cell_r2SCAN_mJ_per_m2": [201, 201, 199], "by_slip_mJ_per_m2": {"r2SCAN": [217, 202, 195, 189, 200, 200], "PBEsol": [181, 164, 158, 152, 164, 163], "RPBE": [163, 154, 146, 143, 152, 149]}, "standard_deviation_of_single_slips_r2SCAN_mJ_per_m2": 9.1, "at_the_fault_r2SCAN": {"on_the_coarser_mesh_mJ_per_m2": 194, "expansion_along_the_normal_ang": 0.09, "bonds_across_a_plane": {"Al–Al": {"count": 24.8, "mean_ang": 2.843}, "Al–Cu": {"count": 3.7, "mean_ang": 2.726}, "Cu–Cu": {"count": 0.2, "mean_ang": 2.918}}}, "before_the_slip_r2SCAN": {"a_ang": 3.959, "a_over_the_host's": 0.9911, "bonds_in_the_cell": {"Al–Al": {"count": 362.0, "mean_ang": 2.809}, "Al–Cu": {"count": 68.0, "mean_ang": 2.754}, "Cu–Cu": {"count": 2.0, "mean_ang": 2.84}}, "cell_ang": [[8.399, -4.849, 0.0], [0.0, 9.699, 0.0], [0.0, 0.0, 13.716]], "atoms_ang": ["Al 1.410 0.812 1.140", "Al 2.830 3.224 1.143", "Al 4.248 0.734 1.086", "Al 5.595 3.222 1.148", "Al 6.948 0.725 1.091", "Al -0.028 8.079 1.144", "Al 1.399 5.656 1.144", "Al 2.808 -1.614 1.141", "Al 4.251 5.734 1.198", "Cu 5.598 -1.611 1.142", "Al 6.951 -3.955 1.193", "Al -0.001 3.233 1.135", "Al 2.840 1.606 3.447", "Al 4.217 4.044 3.455", "Al 5.581 1.611 3.453", "Al 6.983 4.081 3.426", "Al -0.039 6.441 3.424", "Al 1.421 -0.814 3.432", "Al 2.827 6.439 3.446", "Al 4.251 -0.887 3.370", "Cu 5.593 -3.255 3.460", "Al 6.945 -0.879 3.380", "Al -0.006 1.606 3.443", "Al 1.381 4.031 3.432", "Al 0.012 -0.016 5.730", "Al 1.428 2.417 5.729", "Al 2.848 0.031 5.717", "Cu 4.198 2.421 5.721", "Al 5.596 0.042 5.734", "Al 6.956 2.407 5.731", "Al -0.044 4.846 5.736", "Al 1.414 7.264 5.707", "Al 2.805 4.798 5.730", "Al 4.230 -2.427 5.682", "Al 5.580 4.821 5.698", "Al 6.976 -2.446 5.673", "Al 1.413 0.822 8.039", "Al 2.827 3.197 8.001", "Al 4.221 0.831 8.011", "Al 5.605 3.192 7.968", "Cu 6.974 0.799 8.031", "Al -0.027 8.047 7.997", "Al 1.370 5.640 7.999", "Al 2.808 -1.613 7.994", "Al 4.204 5.662 8.003", "Al 5.609 -1.560 8.001", "Al 6.993 -4.035 7.995", "Al -0.031 3.270 7.999", "Cu 2.825 1.624 10.255", "Al 4.194 3.991 10.281", "Al 5.583 1.597 10.267", "Al 6.991 4.047 10.295", "Al -0.015 6.460 10.247", "Al 1.416 -0.767 10.286", "Al 2.808 6.479 10.296", "Al 4.194 -0.761 10.322", "Al 5.600 -3.217 10.300", "Al 6.972 -0.774 10.297", "Al 0.013 1.644 10.297", "Al 1.429 4.007 10.283", "Al -0.031 0.025 12.593", "Al 1.419 2.427 12.542", "Al 2.818 0.037 12.535", "Al 4.205 2.379 12.538", "Cu 5.605 0.020 12.535", "Al 6.965 2.376 12.560", "Al -0.014 4.857 12.547", "Al 1.405 7.297 12.566", "Al 2.824 4.879 12.592", "Al 4.252 -2.330 12.627", "Al 5.591 4.851 12.588", "Al 6.958 -2.343 12.624"]}, "run_times": ["r²SCAN relaxation of the perfect crystal, in the DFT code (1 atoms): 9 s on 8 vCPUs (AMD EPYC).", "r²SCAN relaxation and single point of the perfect alloy, in the DFT code, 3 runs (72 atoms): 541 to 841 s each on 16 vCPUs (AMD EPYC).", "r²SCAN relaxation and single point of the alloy, slipped on one plane, in the DFT code, 18 runs (72 atoms): 404 to 893 s each on 16 vCPUs (AMD EPYC).", "PBEsol search for the perfect crystal's volume, in the DFT code (1 atoms): 4 s on 8 vCPUs (AMD EPYC).", "PBEsol single points on r²SCAN's structures, in the DFT code, 7 runs (72 atoms): 150 to 210 s each on 16 vCPUs (AMD EPYC).", "RPBE search for the perfect crystal's volume, in the DFT code (1 atoms): 5 s on 8 vCPUs (AMD EPYC).", "RPBE single points on r²SCAN's structures, in the DFT code, 7 runs (72 atoms): 161 to 229 s each on 16 vCPUs (AMD EPYC)."]}